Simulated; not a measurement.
{"material": "P2₁/c La₂Si₂O₇(011) on F-43m SiC(110)", "family": "junctions of semiconductors and insulators", "design": {"substrate": "SiC", "film": "La2Si2O7", "fit": 1}, "method": "One abrupt interface between two stoichiometric slabs in vacuum, at 0 K, with the film strained to the substrate. Indices are on the axes of each space group's standard setting. Each crystal was relaxed beforehand in r²SCAN+rVV10 in VASP. The learned potential PET-MAD ranked its faces and endings, and with D3 chose the arrangement, and but for magnetic metals and some other magnets set the film's thinning and inner displacements and each slab's far face, which DFT holds as they are. r²SCAN+rVV10 in our DFT code (PAW, 480 eV, dipole correction) relaxed up to 6 Å on each side of the interface, and the same atoms of each slab alone, for up to three pairs of endings. The values are those of the pair with the highest work of separation less the cost of its two cuts, which is the potential's less what the bare slabs gain in DFT. Band edges are those of the unstrained bulk crystals in HSE06, plus any spin–orbit shift from r²SCAN in VASP, lined up by the atoms' potentials in each slab's middle, and followed to the interface along any field there.", "check_against_measurements": {"summary": "The valence offsets were compared with published measurements on 103 pairs, whatever face was measured, and the conduction offsets on 40, many of them derived from measured gaps. They were 0.91 and 0.93 eV off (root mean square). Half of the valence offsets were within 0.38 eV, but 19 missed by over 1 eV, and the worst by 3.9 eV. Sorted afterwards, those with a face that is said to be made neutral by a partly filled plane, or with a warning of a field, did no better than predicting no change, and those with a gap of over 6 eV were about 1.2 eV off. The work and the dipole are unchecked. About a fifth of the library was added after this comparison: most of its magnets, ordered alloys and semimetals, every crystal of over 24 atoms, and those with Pr, Nd or a noble gas.", "properties": {"valence offset": {"bar": "missed, with a mean error in a change of 0.92 eV, against a bar of 0.35 and 1.76 for predicting no change", "least_change_taken_as_resolved": "0.95 eV"}, "conduction offset": {"bar": "missed, with a mean error in a change of 0.70 eV, against a bar of 0.35 and 1.42 for predicting no change", "least_change_taken_as_resolved": "0.95 eV"}}}, "known_limit": "Our DFT code often warns that a k-mesh, which is shifted off Γ, lacks the crystal's symmetry. For 107 bulk crystals with that warning, the HSE06 gaps were within 0.1 eV of VASP's. Its effect on the slabs is untested.", "warnings": ["Only those faces of La₂Si₂O₇ that have small cells were tried, so it may have one of lower energy.", "Nothing tests how far the two crystals would react in time, or whether this interface could be grown. Other faces, endings or oxygen contents can give very different values."], "caution": "Some of these results are doubtful; see the notes after them.", "substrate": {"formula": "SiC", "space_group": "F-43m", "lattice_lengths_A": [4.35, 4.35, 4.35], "face": "(110)", "cells_in_the_ending": 1, "outer_planes_before_relaxing": "SiC, SiC at 1.5 Å", "on_the_relaxed_bare_face": "each element's outermost atom lies at a depth of 0.0 Å for C and 0.2 Å for Si", "hse06_gap_eV": 2.22, "r2scan_rvv10_gap_without_spin_orbit_coupling_eV": 1.68, "spin_orbit_coupling_included": false, "bare_ionisation_energy_eV": 6.71, "bare_electron_affinity_eV": 4.49}, "film": {"formula": "La2Si2O7", "space_group": "P2_1/c", "lattice_lengths_A": [5.424, 8.746, 14.177], "face": "(011)", "cells_in_the_ending": 1, "outer_planes_before_relaxing": "La, La at 0.4 Å, O₂ at 0.9 Å, O₃ at 1.4 Å (the cut goes through a plane of La₂O, and leaves it partly filled, with La)", "on_the_relaxed_bare_face": "each element's outermost atom lies at a depth of 0.0 Å for La, 0.2 Å for O and 1.2 Å for Si", "note": "The lattice lengths are the unstrained crystal's, and the bare levels the strained film's.", "hse06_gap_eV": 6.95, "r2scan_rvv10_gap_without_spin_orbit_coupling_eV": 5.57, "spin_orbit_coupling_included": true, "bare_ionisation_energy_eV": 4.9, "bare_electron_affinity_eV": -2.05}, "fit": "1 cell of La₂Si₂O₇(011) on 6 of SiC(110), with [100] along [1-1-2], in 80.3 Å² and 276 atoms; the film is strained by −1.7% and −4.5% in the plane and +2.8% along its normal", "values": {"valence_offset_eV": -1.09, "conduction_offset_eV": 3.63, "work_of_separation_J_per_m2": 1.13, "shortest_distance_across_A": 1.64, "interface_dipole_eV": -2.91, "alignment": "straddling (type I), with the lower conduction edge in SiC and the higher valence edge in SiC"}, "standard_errors": {}, "definitions": {"valence_offset_eV": "The film's valence edge less the substrate's.", "conduction_offset_eV": "The film's conduction edge less the substrate's.", "work_of_separation_J_per_m2": "The energy to part the interface into two relaxed slabs, with the film still strained.", "shortest_distance_across_A": "The shortest distance between an atom of the substrate and one of the film.", "interface_dipole_eV": "How far joining raises the film's levels against the substrate's, from where a common vacuum level puts them."}, "search": ["the learned potential PET-MAD, with D3's dispersion, relaxed 32 placings, and has a work of separation of 1.21 J/m² for this one", "SiC ends, before relaxing and in one cell of its face, in SiC, SiC at 1.5 Å", "La₂Si₂O₇ ends, before relaxing and in one cell of its face, in La, La at 0.4 Å, O₂ at 0.9 Å, O₃ at 1.4 Å (the cut goes through a plane of La₂O, and leaves it partly filled, with La)"], "other_endings": [], "bonding": "shortest distance across 1.64 Å (O–Si, the film's atom first); contacts within 1.17 times their covalent radii and 0.7 Å of both atoms' shortest: O–Si 2.5 per nm² at 1.64–1.80 Å, La–C 3.7 per nm² at 2.47–2.87 Å, La–Si 2.5 per nm² at 3.25–3.41 Å", "structure": {"cell_A": [[3.076, 4.35, 0.0], [-12.305, 8.701, 0.0], [0.0, 0.0, 53.76]], "symbols": "Si C Si C Si C Si C Si C Si C Si C Si C Si C Si C Si C Si C Si C Si C Si C Si C Si C Si C Si C Si C Si C Si C Si C Si C Si C Si C Si C Si C Si C Si C Si C Si C Si C Si C Si C Si C Si C Si C Si C Si C Si C Si C Si C Si C Si C Si C Si C Si C Si C Si C Si C Si C Si C Si C Si C Si C Si C Si C Si C Si C Si C Si C Si C Si C Si C Si C Si C Si C Si C Si C Si C Si C La La O O O O O La O Si O O Si O Si Si O O O La O O O O La O O O Si Si O Si O O Si O La O O O O O La La La La O O O O O La O Si O O Si O Si Si O O O La O O O O La O O O Si Si O Si O O Si O La O O O O O La La La La O O O O O La O Si O O Si O Si Si O O O La O O O O La O O O Si Si O Si O O Si O La O O O O O La La", "substrate_atoms": 144, "positions_from_the_learned_potential_A": [[-7.69, 10.65, 6.87], [-9.23, 9.83, 6.63], [-9.23, 8.7, 8.1], [-10.77, 7.64, 8.14], [-7.69, 10.87, 9.71], [-9.23, 9.79, 9.68], [-9.23, 8.7, 11.22], [-10.77, 7.62, 11.23], [-7.69, 10.88, 12.76], [-9.23, 9.79, 12.76], [-9.23, 8.7, 14.3], [-10.77, 7.61, 14.3], [-7.69, 10.88, 15.84], [-9.23, 9.79, 15.84], [-9.23, 8.7, 17.38], [-10.77, 7.61, 17.38], [-7.69, 10.87, 18.91], [-9.23, 9.78, 18.94], [-9.23, 8.69, 20.5], [-7.7, 11.95, 20.44], [-7.7, 10.86, 21.99], [-9.22, 9.77, 22.11], [-9.23, 8.53, 23.67], [-10.8, 7.68, 23.4], [-4.62, 6.3, 6.87], [-6.15, 5.48, 6.63], [-6.15, 4.35, 8.1], [-4.62, 7.64, 8.14], [-4.62, 6.52, 9.71], [-6.15, 5.43, 9.68], [-6.15, 4.35, 11.22], [-4.62, 7.62, 11.23], [-4.61, 6.53, 12.76], [-6.15, 5.44, 12.76], [-6.15, 4.35, 14.3], [-4.61, 7.61, 14.3], [-4.61, 6.53, 15.84], [-6.15, 5.44, 15.84], [-6.15, 4.35, 17.38], [-4.61, 7.61, 17.38], [-4.61, 6.54, 18.92], [-6.15, 5.45, 18.9], [-6.15, 4.37, 20.42], [-4.61, 7.63, 20.46], [-4.59, 6.55, 22.04], [-6.14, 5.5, 21.98], [-3.05, 8.49, 23.2], [-4.58, 7.68, 23.55], [-7.69, 6.3, 6.87], [-6.15, 9.83, 6.63], [-6.15, 8.7, 8.1], [-7.69, 7.64, 8.14], [-7.69, 6.52, 9.71], [-6.15, 9.79, 9.68], [-6.15, 8.7, 11.22], [-7.69, 7.62, 11.23], [-7.69, 6.53, 12.76], [-6.15, 9.79, 12.76], [-6.15, 8.7, 14.3], [-7.69, 7.61, 14.3], [-7.69, 6.53, 15.84], [-6.15, 9.79, 15.84], [-6.15, 8.7, 17.38], [-7.69, 7.61, 17.38], [-7.69, 6.54, 18.92], [-6.15, 9.79, 18.92], [-6.15, 8.7, 20.44], [-7.69, 7.61, 20.47], [-7.69, 6.56, 22.06], [-6.15, 9.82, 22.02], [-6.15, 8.49, 23.31], [-7.68, 7.65, 23.53], [-1.54, 6.3, 6.87], [-3.08, 5.48, 6.63], [-3.08, 4.35, 8.1], [-4.62, 3.29, 8.14], [-1.54, 6.52, 9.71], [-3.08, 5.43, 9.68], [-3.08, 4.35, 11.22], [-4.62, 3.27, 11.23], [-1.54, 6.53, 12.76], [-3.08, 5.44, 12.76], [-3.08, 4.35, 14.3], [-1.54, 7.61, 14.3], [-1.54, 6.53, 15.84], [-3.08, 5.44, 15.84], [-3.08, 4.35, 17.38], [-1.54, 7.61, 17.38], [-1.54, 6.53, 18.91], [-3.08, 5.44, 18.91], [-3.08, 4.36, 20.45], [-4.61, 3.27, 20.46], [-1.54, 6.53, 22.02], [-3.07, 5.47, 21.99], [-3.07, 4.32, 23.46], [-4.59, 3.3, 23.52], [-10.77, 10.65, 6.87], [-0.0, 1.13, 6.63], [-0.0, 0.0, 8.1], [1.54, 3.29, 8.14], [-10.77, 10.87, 9.71], [-0.0, 1.08, 9.68], [-0.0, 0.0, 11.22], [1.54, 3.27, 11.23], [-10.77, 10.88, 12.76], [0.0, 1.09, 12.76], [-12.3, 8.7, 14.3], [1.54, 3.26, 14.3], [-10.77, 10.88, 15.84], [0.0, 1.09, 15.84], [-9.23, 13.05, 17.38], [1.54, 3.26, 17.38], [-10.76, 10.87, 18.91], [-0.0, 1.1, 18.89], [-9.23, 13.04, 20.39], [1.54, 3.25, 20.45], [-10.74, 10.85, 22.01], [-0.01, 1.14, 21.93], [-9.26, 12.87, 23.15], [1.56, 3.28, 23.51], [-1.54, 1.95, 6.87], [-0.0, 5.48, 6.63], [-0.0, 4.35, 8.1], [-1.54, 3.29, 8.14], [-1.54, 2.17, 9.71], [-0.0, 5.43, 9.68], [-0.0, 4.35, 11.22], [-1.54, 3.27, 11.23], [-1.54, 2.18, 12.76], [0.0, 5.44, 12.76], [0.0, 4.35, 14.3], [-1.54, 3.26, 14.3], [-1.54, 2.18, 15.84], [0.0, 5.44, 15.84], [0.0, 4.35, 17.38], [-1.54, 3.26, 17.38], [-1.54, 2.18, 18.9], [-0.0, 5.44, 18.91], [-0.01, 4.32, 20.42], [-1.56, 3.25, 20.43], [-1.57, 2.16, 21.97], [-0.02, 5.42, 22.0], [-0.03, 3.99, 23.19], [-1.59, 3.22, 23.48], [-7.81, 8.26, 47.13], [0.09, 2.89, 46.96], [-7.35, 6.06, 46.9], [-5.58, 8.1, 46.62], [1.02, 5.03, 46.68], [-1.64, 3.64, 46.07], [-7.67, 10.35, 46.38], [-4.74, 5.89, 45.77], [0.29, 1.01, 45.58], [-4.76, 9.27, 45.85], [-9.29, 8.02, 45.45], [1.93, 3.04, 45.49], [1.92, 4.66, 45.39], [-2.5, 5.93, 45.03], [-6.93, 10.95, 45.06], [-2.37, 4.33, 44.83], [-3.44, 8.68, 45.16], [-3.92, 3.88, 44.72], [-5.72, 9.9, 44.69], [-10.13, 9.91, 44.07], [1.4, 5.0, 43.85], [-7.88, 11.09, 43.78], [-4.83, 6.48, 43.62], [-1.59, 3.91, 43.46], [-2.51, 7.64, 43.15], [-6.98, 7.43, 42.57], [-11.72, 9.28, 42.41], [-9.17, 8.84, 42.14], [2.09, 4.54, 42.44], [-5.59, 6.66, 42.22], [2.03, 2.93, 42.18], [-2.11, 4.2, 41.97], [-2.24, 5.79, 41.64], [-5.92, 5.26, 41.49], [-7.92, 8.12, 41.47], [-3.55, 3.56, 41.56], [-7.84, 11.43, 41.42], [-4.62, 7.49, 41.23], [1.6, 5.23, 41.06], [-1.0, 3.75, 40.91], [-7.15, 9.21, 40.55], [-8.56, 7.08, 40.37], [0.6, 2.17, 40.23], [-0.22, 5.97, 40.0], [-3.98, 5.46, 39.8], [-4.8, 9.26, 39.56], [-11.03, 8.7, 39.42], [-9.36, 10.92, 39.24], [-3.21, 7.68, 38.88], [-5.81, 6.21, 38.73], [0.41, 3.94, 38.57], [-8.67, 8.7, 38.38], [-3.74, 3.53, 38.24], [-8.59, 12.02, 38.32], [-1.36, 1.83, 38.3], [-1.97, 5.64, 38.16], [-2.1, 7.23, 37.82], [-6.24, 8.54, 37.67], [1.37, 4.78, 37.57], [-6.31, 6.95, 37.4], [-7.33, 11.42, 37.54], [-7.86, 6.51, 37.31], [2.75, 4.0, 37.23], [-1.63, 3.73, 36.72], [-2.51, 7.51, 36.28], [0.53, 4.97, 36.2], [-8.54, 9.11, 36.11], [-5.5, 6.57, 36.03], [-6.38, 10.35, 35.59], [-10.75, 10.09, 35.08], [-3.23, 3.23, 35.0], [-0.67, 2.67, 34.76], [-1.7, 7.14, 34.91], [-9.37, 9.31, 34.74], [-1.76, 5.54, 34.63], [-5.91, 6.85, 34.49], [-6.03, 8.44, 34.15], [-9.72, 7.91, 34.0], [0.59, 2.06, 33.98], [-7.34, 6.21, 34.07], [0.67, 5.37, 33.93], [-8.41, 10.14, 33.74], [-2.19, 7.88, 33.58], [-4.79, 6.4, 33.43], [1.36, 3.16, 33.06], [-0.05, 1.03, 32.89], [-3.2, 4.82, 32.74], [-4.02, 8.62, 32.51], [-7.78, 8.11, 32.31], [-8.6, 11.91, 32.08], [-2.52, 2.65, 31.94], [-0.85, 4.87, 31.75], [-7.01, 10.33, 31.39], [-9.61, 8.85, 31.25], [-3.39, 6.59, 31.08], [-0.16, 2.65, 30.89], [-7.53, 6.18, 30.75], [-0.08, 5.95, 30.86], [-5.11, 4.47, 30.91], [-5.76, 8.29, 30.68], [-5.89, 9.89, 30.33], [-9.98, 11.14, 30.08], [-2.39, 7.45, 30.12], [-10.06, 9.53, 29.84], [1.18, 5.23, 30.21], [-11.64, 9.19, 29.82], [-1.01, 6.65, 29.76], [-5.43, 6.42, 29.2], [-6.41, 10.21, 28.84], [-3.21, 7.77, 28.79], [-0.35, 3.19, 28.7], [-9.32, 9.05, 28.42], [2.0, 4.18, 28.22], [-2.42, 3.69, 27.03], [-7.12, 5.86, 27.64], [-4.43, 5.37, 27.12], [-5.58, 9.72, 27.52], [-0.84, 3.16, 27.18], [-5.47, 8.11, 27.44], [-10.1, 9.32, 26.98], [-10.2, 10.9, 26.86], [-1.04, 1.68, 26.6], [-2.97, 5.15, 26.53], [-11.38, 8.4, 27.0], [-3.29, 8.26, 26.53], [0.09, 4.16, 26.35], [-6.18, 10.22, 26.12], [-9.38, 8.92, 25.43], [-1.91, 6.33, 26.8], [-3.0, 5.1, 24.9], [-8.12, 11.01, 25.58], [0.01, 6.19, 25.45]], "relaxed_positions_A": [[-7.69, 10.65, 6.87], [-9.23, 9.83, 6.63], [-9.23, 8.7, 8.1], [-10.77, 7.64, 8.14], [-7.69, 10.87, 9.71], [-9.23, 9.79, 9.68], [-9.23, 8.7, 11.22], [-10.77, 7.62, 11.23], [-7.69, 10.88, 12.76], [-9.23, 9.79, 12.76], [-9.23, 8.7, 14.3], [-10.77, 7.61, 14.3], [-7.69, 10.88, 15.84], [-9.23, 9.79, 15.84], [-9.23, 8.7, 17.38], [-10.77, 7.61, 17.38], [-7.69, 10.87, 18.92], [-9.23, 9.78, 18.94], [-9.22, 8.69, 20.51], [-7.69, 11.95, 20.45], [-7.7, 10.87, 22.01], [-9.21, 9.77, 22.12], [-9.23, 8.55, 23.7], [-10.79, 7.69, 23.42], [-4.62, 6.3, 6.87], [-6.15, 5.48, 6.63], [-6.15, 4.35, 8.1], [-4.62, 7.64, 8.14], [-4.62, 6.52, 9.71], [-6.15, 5.43, 9.68], [-6.15, 4.35, 11.22], [-4.62, 7.62, 11.23], [-4.61, 6.53, 12.76], [-6.15, 5.44, 12.76], [-6.15, 4.35, 14.3], [-4.61, 7.61, 14.3], [-4.61, 6.53, 15.84], [-6.15, 5.44, 15.84], [-6.15, 4.35, 17.38], [-4.61, 7.61, 17.38], [-4.61, 6.54, 18.92], [-6.15, 5.45, 18.91], [-6.15, 4.36, 20.43], [-4.61, 7.62, 20.47], [-4.59, 6.54, 22.05], [-6.14, 5.49, 21.99], [-3.04, 8.49, 23.23], [-4.58, 7.66, 23.56], [-7.69, 6.3, 6.87], [-6.15, 9.83, 6.63], [-6.15, 8.7, 8.1], [-7.69, 7.64, 8.14], [-7.69, 6.52, 9.71], [-6.15, 9.79, 9.68], [-6.15, 8.7, 11.22], [-7.69, 7.62, 11.23], [-7.69, 6.53, 12.76], [-6.15, 9.79, 12.76], [-6.15, 8.7, 14.3], [-7.69, 7.61, 14.3], [-7.69, 6.53, 15.84], [-6.15, 9.79, 15.84], [-6.15, 8.7, 17.38], [-7.69, 7.61, 17.38], [-7.69, 6.54, 18.93], [-6.15, 9.79, 18.92], [-6.15, 8.7, 20.46], [-7.69, 7.6, 20.48], [-7.69, 6.55, 22.08], [-6.15, 9.82, 22.05], [-6.15, 8.49, 23.35], [-7.67, 7.63, 23.58], [-1.54, 6.3, 6.87], [-3.08, 5.48, 6.63], [-3.08, 4.35, 8.1], [-4.62, 3.29, 8.14], [-1.54, 6.52, 9.71], [-3.08, 5.43, 9.68], [-3.08, 4.35, 11.22], [-4.62, 3.27, 11.23], [-1.54, 6.53, 12.76], [-3.08, 5.44, 12.76], [-3.08, 4.35, 14.3], [-1.54, 7.61, 14.3], [-1.54, 6.53, 15.84], [-3.08, 5.44, 15.84], [-3.08, 4.35, 17.38], [-1.54, 7.61, 17.38], [-1.54, 6.53, 18.92], [-3.08, 5.44, 18.91], [-3.08, 4.36, 20.45], [-4.61, 3.26, 20.45], [-1.55, 6.53, 22.02], [-3.07, 5.46, 21.99], [-3.07, 4.32, 23.45], [-4.59, 3.29, 23.5], [-10.77, 10.65, 6.87], [-0.0, 1.13, 6.63], [-0.0, 0.0, 8.1], [1.54, 3.29, 8.14], [-10.77, 10.87, 9.71], [-0.0, 1.08, 9.68], [-0.0, 0.0, 11.22], [1.54, 3.27, 11.23], [-10.77, 10.88, 12.76], [0.0, 1.09, 12.76], [-12.3, 8.7, 14.3], [1.54, 3.26, 14.3], [-10.77, 10.88, 15.84], [0.0, 1.09, 15.84], [-9.23, 13.05, 17.38], [1.54, 3.26, 17.38], [-10.76, 10.87, 18.91], [-0.0, 1.09, 18.9], [-9.22, 13.03, 20.4], [1.55, 3.24, 20.45], [-10.73, 10.85, 22.03], [-0.01, 1.14, 21.94], [-9.25, 12.88, 23.18], [1.57, 3.27, 23.52], [-1.54, 1.95, 6.87], [-0.0, 5.48, 6.63], [-0.0, 4.35, 8.1], [-1.54, 3.29, 8.14], [-1.54, 2.17, 9.71], [-0.0, 5.43, 9.68], [-0.0, 4.35, 11.22], [-1.54, 3.27, 11.23], [-1.54, 2.18, 12.76], [0.0, 5.44, 12.76], [0.0, 4.35, 14.3], [-1.54, 3.26, 14.3], [-1.54, 2.18, 15.84], [0.0, 5.44, 15.84], [0.0, 4.35, 17.38], [-1.54, 3.26, 17.38], [-1.54, 2.17, 18.91], [-0.0, 5.43, 18.92], [-0.01, 4.32, 20.43], [-1.56, 3.25, 20.43], [-1.57, 2.16, 21.99], [-0.02, 5.42, 22.03], [-0.02, 4.0, 23.25], [-1.59, 3.22, 23.48], [-7.84, 8.34, 47.2], [0.06, 2.97, 47.04], [-7.38, 6.14, 46.97], [-5.6, 8.18, 46.69], [0.99, 5.11, 46.76], [-1.67, 3.72, 46.15], [-7.7, 10.43, 46.45], [-4.77, 5.98, 45.84], [0.26, 1.09, 45.65], [-4.78, 9.36, 45.92], [-9.32, 8.1, 45.52], [1.9, 3.12, 45.57], [1.9, 4.74, 45.46], [-2.52, 6.01, 45.1], [-6.95, 11.03, 45.13], [-2.4, 4.41, 44.9], [-3.47, 8.76, 45.23], [-3.95, 3.96, 44.79], [-5.75, 9.99, 44.76], [-10.15, 9.99, 44.14], [1.37, 5.08, 43.92], [-7.91, 11.18, 43.86], [-4.85, 6.57, 43.7], [-1.62, 3.99, 43.53], [-2.54, 7.72, 43.23], [-7.01, 7.51, 42.64], [-11.75, 9.36, 42.49], [-9.2, 8.92, 42.21], [2.06, 4.62, 42.52], [-5.62, 6.74, 42.3], [2.0, 3.01, 42.25], [-2.14, 4.28, 42.04], [-2.26, 5.87, 41.71], [-5.95, 5.34, 41.56], [-7.95, 8.2, 41.54], [-3.58, 3.64, 41.63], [-7.87, 11.51, 41.49], [-4.64, 7.57, 41.3], [1.58, 5.31, 41.14], [-1.03, 3.83, 40.99], [-7.18, 9.29, 40.62], [-8.59, 7.16, 40.45], [0.57, 2.25, 40.31], [-0.25, 6.05, 40.07], [-4.01, 5.55, 39.87], [-4.83, 9.34, 39.64], [-11.06, 8.78, 39.5], [-9.39, 11.0, 39.31], [-3.24, 7.76, 38.95], [-5.84, 6.29, 38.81], [0.38, 4.03, 38.64], [-8.7, 8.78, 38.45], [-3.77, 3.61, 38.31], [-8.62, 12.1, 38.4], [-1.39, 1.91, 38.38], [-2.0, 5.72, 38.23], [-2.12, 7.32, 37.89], [-6.27, 8.63, 37.75], [1.34, 4.86, 37.64], [-6.33, 7.03, 37.47], [-7.36, 11.5, 37.62], [-7.88, 6.59, 37.38], [2.72, 4.08, 37.3], [-1.66, 3.81, 36.79], [-2.53, 7.59, 36.35], [0.51, 5.05, 36.28], [-8.57, 9.2, 36.18], [-5.53, 6.65, 36.11], [-6.4, 10.43, 35.66], [-10.78, 10.17, 35.16], [-3.25, 3.31, 35.08], [-0.7, 2.75, 34.83], [-1.72, 7.22, 34.99], [-9.4, 9.39, 34.82], [-1.78, 5.62, 34.71], [-5.93, 6.93, 34.56], [-6.06, 8.52, 34.22], [-9.75, 7.99, 34.08], [0.56, 2.15, 34.06], [-7.37, 6.29, 34.15], [0.64, 5.46, 34.01], [-8.44, 10.22, 33.82], [-2.22, 7.96, 33.65], [-4.82, 6.48, 33.5], [1.33, 3.24, 33.14], [-0.08, 1.11, 32.96], [-3.23, 4.9, 32.82], [-4.05, 8.7, 32.59], [-7.81, 8.2, 32.38], [-8.63, 11.99, 32.15], [-2.55, 2.73, 32.01], [-0.88, 4.95, 31.83], [-7.04, 10.41, 31.47], [-9.64, 8.94, 31.32], [-3.41, 6.67, 31.16], [-0.19, 2.73, 30.97], [-7.56, 6.26, 30.83], [-0.1, 6.03, 30.94], [-5.14, 4.56, 30.97], [-5.79, 8.37, 30.74], [-5.93, 9.97, 30.41], [-10.0, 11.22, 30.14], [-2.42, 7.53, 30.19], [-10.09, 9.61, 29.9], [1.17, 5.33, 30.27], [-11.67, 9.27, 29.87], [-1.04, 6.72, 29.83], [-5.46, 6.49, 29.3], [-6.46, 10.32, 28.92], [-3.23, 7.84, 28.85], [-0.32, 3.32, 28.75], [-9.35, 9.11, 28.48], [2.0, 4.25, 28.3], [-2.45, 3.81, 27.17], [-7.17, 5.96, 27.73], [-4.48, 5.49, 27.11], [-5.63, 9.81, 27.61], [-0.86, 3.27, 27.25], [-5.52, 8.2, 27.54], [-10.11, 9.38, 27.03], [-10.22, 10.95, 26.91], [-1.08, 1.78, 26.7], [-3.01, 5.22, 26.56], [-11.41, 8.49, 27.02], [-3.37, 8.37, 26.62], [0.04, 4.23, 26.34], [-6.23, 10.28, 26.19], [-9.39, 8.97, 25.45], [-1.97, 6.44, 26.76], [-3.02, 5.01, 24.93], [-8.15, 11.08, 25.64], [0.01, 6.31, 25.54]], "largest_force_eV_per_A": 0.059}, "notes_on_the_results": {"warnings": ["Alone, the slab of SiC has states deep in its gap, as a face that isn't fully reconstructed does. Its bare levels, the dipole and the work may therefore be far from a real surface's, and so may the line-up where the crystals hardly bond.", "Alone, the slab of La₂Si₂O₇ has states deep in its gap, as a face that isn't fully reconstructed does. Its bare levels, the dipole and the work may therefore be far from a real surface's, and so may the line-up where the crystals hardly bond.", "The joined cell has rearranged, moving an atom of O in La₂Si₂O₇ by 1.6 Å, and another search could end elsewhere."]}, "run_times": ["structure search with the learned potential PET-MAD and D3 (276 atoms): 947 s on 16 vCPUs (Intel Xeon).", "r²SCAN+rVV10 potentials and edges of a bulk crystal in our DFT code, 2 runs (2 to 44 atoms): 6 to 11 s each on 16 vCPUs (AMD EPYC, Intel Xeon).", "HSE06 band edges of a bulk crystal in our DFT code (2 atoms): 8 s on 16 vCPUs (Intel Xeon).", "HSE06 band edges of a bulk crystal in our DFT code (44 atoms): 19 s on 60 vCPUs (AMD EPYC).", "r²SCAN+rVV10 relaxation of a slab in our DFT code, 3 runs (132 to 276 atoms): 113 to 2,261 s each on 16 vCPUs (AMD EPYC).", "r²SCAN+rVV10 single point of a slab in our DFT code, 3 runs (132 to 276 atoms): 82 to 246 s each on 16 vCPUs (AMD EPYC)."]}